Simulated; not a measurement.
{"material": "P6₃/mmc Zr₃Al₃C₅(0001) on Cmc2₁ Ge₂ON₂(100)", "family": "metals on semiconductors and insulators", "design": {"substrate": "Ge2ON2", "film": "Zr3Al3C5", "fit": 1}, "method": "One abrupt interface between two stoichiometric slabs in vacuum, at 0 K, with the film strained to the substrate. Indices are on the axes of each space group's standard setting. Each crystal was relaxed beforehand in r²SCAN+rVV10 in VASP. The learned potential PET-MAD ranked its faces and endings, and with D3 chose the arrangement, and but for magnetic metals and some other magnets set the film's thinning and inner displacements and each slab's far face, which DFT holds as they are. r²SCAN+rVV10 in our DFT code (PAW, 480 eV, dipole correction) relaxed up to 6 Å on each side of the interface, and the same atoms of each slab alone, for up to three pairs of endings. The values are those of the pair with the highest work of separation less the cost of its two cuts, which is the potential's less what the bare slabs gain in DFT. Band edges are those of the unstrained bulk crystals in HSE06, plus any spin–orbit shift from r²SCAN in VASP, lined up by the atoms' potentials in each slab's middle, and followed to the interface along any field there.", "check_against_measurements": {"summary": "The barriers were compared with published measurements on 249 pairs, whatever face was measured and with a pair's two barriers related by its measured gap, and were 0.45 eV off for electrons and 0.53 for holes (root mean square), with the largest misses on wide gaps. Their differences between two substrates under one metal beat predicting none, though for electrons only narrowly without the gaps of over 5 eV, but those between two metals on one substrate didn't: they were 0.44 eV off against 0.38, though 70% of those measured at 0.2 eV or more had the right sign. The works were compared with those of 62 pairs, mostly from liquid drops on ceramics or glass and then raised by 28% (the median by which the solid metals' calculated surface energies exceed their liquids' measured surface tensions), and were 0.76 J/m² too high on average, most of all on nitrides, SiC and diamond, and their differences were worse than predicting none (1.04 against 0.54 J/m²). The dipole is unchecked. Where two metals' barriers were calculated to differ by 0.65 eV or more, the measured difference was typically a third of that, so a ranking of metals is the calculation's, and may not hold in real contacts. The 25 electron barriers that were calculated at 0.6 eV or less, with 1.5 eV or more for holes, were 0.5 eV too low on average. About a fifth of the library was added after this comparison: most of its magnets, ordered alloys and semimetals, every crystal of over 24 atoms, and those with Pr, Nd or a noble gas. Eleven electron barriers with those metals, seven of them Cr's, were then 0.77 eV off, or 0.43 without Cr on BN, which was 2.2 eV too low. Three more were stopped unfinished.", "properties": {"electron barrier": {"bar": "missed, with an error in a change of substrate of 0.63 eV, against a bar of 0.40 and 1.31 for predicting no change", "least_change_taken_as_resolved": "0.65 eV"}, "hole barrier": {"bar": "missed, with an error in a change of substrate of 0.80 eV, against a bar of 0.40 and 1.71 for predicting no change", "least_change_taken_as_resolved": "0.8 eV"}}, "failed": {"a barrier's change between two metals on one substrate": "an error of 0.44 eV, against a bar of 0.40 and 0.38 for predicting no change", "work of separation": "an error in a change of 1.04 J/m², against a bar of 0.45 and 0.54 for predicting no change"}}, "known_limit": "Against measurements of liquid metals on crystals with a gap, this method's works of separation did worse than predicting no change. They are those of ideal, clean faces, and can be many times the measured ones, above all on diamond, SiC and nitrides.", "warnings": ["Nothing tests how far the two crystals would react in time, or whether this interface could be grown. Other faces, endings or oxygen contents can give very different values."], "caution": "Some of these results are doubtful; see the notes after them.", "substrate": {"formula": "Ge2ON2", "space_group": "Cmc2_1", "lattice_lengths_A": [9.301, 5.747, 5.109], "face": "(100)", "cells_in_the_ending": 1, "outer_planes_before_relaxing": "O, Ge₂N₂ at 1.8 Å, Ge₂N₂ at 2.9 Å (the cut goes through a plane of O₂, and leaves it partly filled, with O)", "on_the_relaxed_bare_face": "each element's outermost atom lies at a depth of 0.0 Å for O, 1.5 Å for Ge and 2.0 Å for N", "hse06_gap_eV": 4.46, "r2scan_rvv10_gap_without_spin_orbit_coupling_eV": 3.38, "spin_orbit_coupling_included": true, "bare_ionisation_energy_eV": 10.54, "bare_electron_affinity_eV": 6.09}, "film": {"formula": "Zr3Al3C5", "space_group": "P6_3/mmc", "lattice_lengths_A": [3.344, 3.344, 27.586], "face": "(0001)", "cells_in_the_ending": 1, "outer_planes_before_relaxing": "Al, C at 0.7 Å, Zr at 2.3 Å", "on_the_relaxed_bare_face": "each element's outermost atom lies at a depth of 0.0 Å for Al, 0.5 Å for C and 2.2 Å for Zr", "note": "The lattice lengths are the unstrained crystal's, and the bare levels the strained film's.", "bare_work_function_eV": 2.78}, "fit": "6 cells of Zr₃Al₃C₅(0001) on 2 of Ge₂ON₂(100), with [1-100] along [010], in 58.7 Å² and 146 atoms; the film is strained by +1.8% and −0.8% in the plane and −0.2% along its normal", "values": {"electron_barrier_eV": 2.11, "hole_barrier_eV": 2.35, "work_of_separation_J_per_m2": 3.56, "shortest_distance_across_A": 1.69, "interface_dipole_eV": -5.41}, "standard_errors": {}, "definitions": {"electron_barrier_eV": "The substrate's conduction edge less the Fermi level.", "hole_barrier_eV": "The Fermi level less the substrate's valence edge.", "work_of_separation_J_per_m2": "The energy to part the interface into two relaxed slabs, with the film still strained.", "shortest_distance_across_A": "The shortest distance between an atom of the substrate and one of the film.", "interface_dipole_eV": "How far joining raises the film's levels against the substrate's, from where a common vacuum level puts them."}, "search": ["the learned potential PET-MAD, with D3's dispersion, relaxed 32 placings of 2 pairs of endings, and has a work of separation of 3.30 J/m² for this one", "Ge₂ON₂ ends, before relaxing and in one cell of its face, in O, Ge₂N₂ at 1.8 Å, Ge₂N₂ at 2.9 Å (the cut goes through a plane of O₂, and leaves it partly filled, with O)", "Zr₃Al₃C₅ ends, before relaxing and in one cell of its face, in Al, C at 0.7 Å, Zr at 2.3 Å"], "other_endings": [], "bonding": "shortest distance across 1.69 Å (Al–O, the film's atom first); contacts within 1.17 times their covalent radii and 0.7 Å of both atoms' shortest: Al–O 5.1 per nm² at 1.69–1.96 Å, Al–Ge 3.4 per nm² at 2.54–2.64 Å", "structure": {"cell_A": [[0.0, 5.747, 0.0], [-10.218, 0.0, 0.0], [0.0, 0.0, 46.08]], "symbols": "O Ge Ge N N N N Ge Ge O O Ge Ge N N N N Ge Ge O O Ge Ge N N N N Ge Ge O O Ge Ge N N N N Ge Ge O O Ge Ge N N N N Ge Ge O O Ge Ge N N N N Ge Ge O O Ge Ge N N N N Ge Ge O O Ge Ge N N N N Ge Ge O Al C Al C Zr C Zr C Zr C Al Al C Al C Zr C Zr C Zr C Al Al C Al C Zr C Zr C Zr C Al Al C Al C Zr C Zr C Zr C Al Al C Al C Zr C Zr C Zr C Al Al C Al C Zr C Zr C Zr C Al", "substrate_atoms": 80, "positions_from_the_learned_potential_A": [[-4.67, 4.37, 7.07], [-5.03, 4.79, 8.61], [-2.57, 0.79, 9.22], [-1.72, 5.01, 9.16], [-4.32, 0.76, 9.16], [-4.34, 3.69, 10.0], [-1.73, 2.19, 9.87], [-2.55, 3.78, 10.24], [-5.05, 2.04, 10.24], [-4.71, 1.45, 11.86], [-2.1, 4.27, 11.87], [-5.09, 1.98, 13.49], [-2.54, 3.77, 13.49], [-1.78, 2.13, 13.78], [-4.33, 3.62, 13.78], [-4.33, 0.75, 14.61], [-1.78, 5.0, 14.61], [-2.54, 0.89, 14.9], [-5.09, 4.85, 14.9], [-4.65, 4.33, 16.52], [-2.09, 1.42, 16.52], [-5.09, 4.85, 18.14], [-2.54, 0.89, 18.14], [-1.78, 5.0, 18.43], [-4.33, 0.75, 18.43], [-4.33, 3.62, 19.26], [-1.78, 2.13, 19.26], [-2.54, 3.77, 19.55], [-5.09, 1.98, 19.55], [-4.55, 1.46, 21.15], [-2.21, 4.25, 21.25], [-5.13, 1.88, 22.75], [-2.6, 3.63, 22.86], [-1.83, 1.97, 23.01], [-4.38, 3.48, 23.26], [-4.4, 0.6, 23.9], [-1.81, 4.77, 24.18], [-2.59, 0.71, 24.08], [-5.22, 4.71, 24.42], [-2.31, 1.36, 25.75], [-9.78, 4.37, 7.07], [-10.14, 4.79, 8.61], [-7.68, 0.79, 9.22], [-6.83, 5.01, 9.16], [-9.43, 0.76, 9.16], [-9.45, 3.69, 10.0], [-6.83, 2.19, 9.87], [-7.66, 3.78, 10.24], [-10.16, 2.04, 10.24], [-9.81, 1.45, 11.86], [-7.2, 4.27, 11.87], [-10.2, 1.98, 13.49], [-7.65, 3.77, 13.49], [-6.89, 2.13, 13.78], [-9.44, 3.62, 13.78], [-9.44, 0.75, 14.61], [-6.89, 5.0, 14.61], [-7.65, 0.89, 14.9], [-10.2, 4.85, 14.9], [-9.76, 4.33, 16.52], [-7.2, 1.42, 16.52], [-10.2, 4.85, 18.14], [-7.65, 0.89, 18.14], [-6.89, 5.0, 18.43], [-9.44, 0.75, 18.43], [-9.44, 3.62, 19.26], [-6.89, 2.13, 19.26], [-7.65, 3.77, 19.55], [-10.2, 1.98, 19.55], [-9.79, 1.37, 21.14], [-7.3, 4.38, 21.15], [-0.03, 1.88, 22.75], [-7.7, 3.65, 22.7], [-6.95, 1.97, 22.69], [-9.49, 3.51, 23.07], [-9.52, 0.64, 23.89], [-6.97, 4.88, 23.84], [-7.69, 0.81, 23.91], [-10.08, 4.67, 24.43], [-7.13, 1.67, 25.3], [-9.07, 2.6, 39.01], [-0.56, 3.54, 38.82], [-0.55, 3.55, 36.85], [-9.07, 2.59, 35.97], [-9.07, 4.5, 34.55], [-0.55, 3.55, 33.3], [-9.06, 2.59, 31.89], [-9.05, 4.51, 30.51], [-0.56, 3.56, 29.25], [-9.16, 2.54, 27.63], [-9.15, 4.46, 26.89], [-2.26, 2.6, 39.01], [-3.96, 3.54, 38.82], [-3.96, 3.55, 36.85], [-2.25, 2.59, 35.97], [-2.26, 4.5, 34.55], [-3.96, 3.55, 33.3], [-2.25, 2.6, 31.93], [-2.25, 4.52, 30.57], [-3.96, 3.56, 29.26], [-2.25, 2.69, 27.91], [-2.25, 4.54, 27.06], [-0.56, 5.47, 39.01], [-2.26, 0.66, 38.82], [-2.25, 0.67, 36.85], [-0.55, 5.46, 35.97], [-0.55, 1.62, 34.55], [-2.26, 0.67, 33.3], [-0.54, 5.47, 31.91], [-0.54, 1.63, 30.54], [-2.26, 0.69, 29.33], [-0.6, 5.48, 27.73], [-0.78, 1.61, 26.98], [-5.67, 2.6, 39.01], [-7.37, 3.54, 38.82], [-7.36, 3.55, 36.85], [-5.66, 2.59, 35.97], [-5.66, 4.5, 34.55], [-7.37, 3.55, 33.3], [-5.67, 2.59, 31.89], [-5.69, 4.51, 30.51], [-7.36, 3.57, 29.2], [-5.57, 2.56, 27.69], [-5.59, 4.46, 26.92], [-3.96, 5.47, 39.01], [-5.67, 0.66, 38.82], [-5.66, 0.67, 36.85], [-3.96, 5.46, 35.97], [-3.96, 1.62, 34.55], [-5.66, 0.67, 33.3], [-3.97, 5.47, 31.91], [-3.98, 1.63, 30.54], [-5.65, 0.69, 29.2], [-3.91, 5.47, 27.74], [-3.75, 1.61, 26.99], [-7.37, 5.47, 39.01], [-9.07, 0.66, 38.82], [-9.07, 0.67, 36.85], [-7.36, 5.46, 35.97], [-7.36, 1.62, 34.55], [-9.07, 0.67, 33.3], [-7.37, 5.46, 31.88], [-7.37, 1.63, 30.48], [-9.08, 0.68, 29.19], [-7.38, 5.4, 27.68], [-7.36, 1.6, 26.98]], "relaxed_positions_A": [[-4.67, 4.37, 7.07], [-5.03, 4.79, 8.61], [-2.57, 0.79, 9.22], [-1.72, 5.01, 9.16], [-4.32, 0.76, 9.16], [-4.34, 3.69, 10.0], [-1.73, 2.19, 9.87], [-2.55, 3.78, 10.24], [-5.05, 2.04, 10.24], [-4.71, 1.45, 11.86], [-2.1, 4.27, 11.87], [-5.09, 1.98, 13.49], [-2.54, 3.77, 13.49], [-1.78, 2.13, 13.78], [-4.33, 3.62, 13.78], [-4.33, 0.75, 14.61], [-1.78, 5.0, 14.61], [-2.54, 0.89, 14.9], [-5.09, 4.85, 14.9], [-4.65, 4.33, 16.52], [-2.09, 1.42, 16.52], [-5.09, 4.85, 18.14], [-2.54, 0.89, 18.14], [-1.78, 5.0, 18.43], [-4.33, 0.75, 18.43], [-4.33, 3.62, 19.26], [-1.78, 2.13, 19.26], [-2.54, 3.77, 19.55], [-5.09, 1.98, 19.55], [-4.53, 1.48, 21.15], [-2.19, 4.25, 21.24], [-5.12, 1.88, 22.76], [-2.59, 3.65, 22.85], [-1.82, 1.98, 23.0], [-4.37, 3.49, 23.25], [-4.39, 0.6, 23.91], [-1.79, 4.79, 24.13], [-2.57, 0.72, 24.08], [-5.21, 4.71, 24.43], [-2.3, 1.35, 25.75], [-9.78, 4.37, 7.07], [-10.14, 4.79, 8.61], [-7.68, 0.79, 9.22], [-6.83, 5.01, 9.16], [-9.43, 0.76, 9.16], [-9.45, 3.69, 10.0], [-6.83, 2.19, 9.87], [-7.66, 3.78, 10.24], [-10.16, 2.04, 10.24], [-9.81, 1.45, 11.86], [-7.2, 4.27, 11.87], [-10.2, 1.98, 13.49], [-7.65, 3.77, 13.49], [-6.89, 2.13, 13.78], [-9.44, 3.62, 13.78], [-9.44, 0.75, 14.61], [-6.89, 5.0, 14.61], [-7.65, 0.89, 14.9], [-10.2, 4.85, 14.9], [-9.76, 4.33, 16.52], [-7.2, 1.42, 16.52], [-10.2, 4.85, 18.14], [-7.65, 0.89, 18.14], [-6.89, 5.0, 18.43], [-9.44, 0.75, 18.43], [-9.44, 3.62, 19.26], [-6.89, 2.13, 19.26], [-7.65, 3.77, 19.55], [-10.2, 1.98, 19.55], [-9.77, 1.38, 21.14], [-7.27, 4.38, 21.14], [-0.02, 1.89, 22.75], [-7.69, 3.67, 22.69], [-6.94, 1.99, 22.69], [-9.48, 3.53, 23.05], [-9.51, 0.67, 23.9], [-6.97, 4.9, 23.83], [-7.68, 0.83, 23.91], [-10.07, 4.69, 24.42], [-7.11, 1.67, 25.31], [-9.08, 2.61, 39.02], [-0.57, 3.55, 38.82], [-0.56, 3.56, 36.86], [-9.08, 2.6, 35.98], [-9.08, 4.51, 34.56], [-0.56, 3.56, 33.31], [-9.07, 2.59, 31.9], [-9.07, 4.51, 30.51], [-0.56, 3.56, 29.27], [-9.18, 2.54, 27.66], [-9.18, 4.45, 26.89], [-2.27, 2.61, 39.02], [-3.97, 3.55, 38.82], [-3.97, 3.56, 36.86], [-2.27, 2.6, 35.98], [-2.27, 4.51, 34.56], [-3.97, 3.56, 33.31], [-2.27, 2.61, 31.94], [-2.26, 4.52, 30.58], [-3.98, 3.56, 29.28], [-2.27, 2.68, 27.92], [-2.27, 4.54, 27.11], [-0.57, 5.49, 39.02], [-2.27, 0.68, 38.82], [-2.27, 0.69, 36.86], [-0.56, 5.48, 35.98], [-0.56, 1.64, 34.56], [-2.27, 0.69, 33.31], [-0.55, 5.47, 31.93], [-0.55, 1.64, 30.55], [-2.27, 0.7, 29.36], [-0.61, 5.47, 27.76], [-0.79, 1.6, 26.97], [-5.68, 2.61, 39.02], [-7.38, 3.55, 38.82], [-7.38, 3.56, 36.86], [-5.67, 2.6, 35.98], [-5.67, 4.51, 34.56], [-7.38, 3.56, 33.31], [-5.69, 2.59, 31.91], [-5.69, 4.51, 30.52], [-7.37, 3.57, 29.2], [-5.58, 2.56, 27.73], [-5.6, 4.46, 26.93], [-3.97, 5.49, 39.02], [-5.68, 0.68, 38.82], [-5.67, 0.69, 36.86], [-3.97, 5.48, 35.98], [-3.97, 1.64, 34.56], [-5.67, 0.69, 33.31], [-3.98, 5.47, 31.93], [-3.98, 1.64, 30.56], [-5.66, 0.69, 29.21], [-3.93, 5.47, 27.76], [-3.76, 1.6, 26.98], [-7.38, 5.49, 39.02], [-9.08, 0.68, 38.82], [-9.08, 0.69, 36.86], [-7.38, 5.48, 35.98], [-7.38, 1.64, 34.56], [-9.08, 0.69, 33.31], [-7.38, 5.47, 31.9], [-7.38, 1.63, 30.5], [-9.09, 0.68, 29.2], [-7.39, 5.4, 27.69], [-7.37, 1.6, 26.98]], "largest_force_eV_per_A": 0.009}, "notes_on_the_results": {"warnings": ["The slab of Ge₂ON₂ carries a field, by which its levels are put 0.21 eV higher at the interface than in its middle. The values are less sure for that.", "Alone, the slab of Ge₂ON₂ has states deep in its gap, as a face that isn't fully reconstructed does. Its bare levels, the dipole and the work may therefore be far from a real surface's, and so may the line-up where the crystals hardly bond.", "Zr₃Al₃C₅ has few states at its Fermi level, which its faces, strain or doping can therefore move, and it's calculated without spin–orbit coupling."]}, "run_times": ["structure search with the learned potential PET-MAD and D3 (146 atoms): 433 s on 16 vCPUs (AMD EPYC).", "r²SCAN+rVV10 potentials and edges of a bulk crystal in our DFT code (10 atoms): 5 s on 16 vCPUs (AMD EPYC).", "HSE06 band edges of a bulk crystal in our DFT code (10 atoms): 33 s on 16 vCPUs (AMD EPYC).", "r²SCAN+rVV10 relaxation of a slab in our DFT code, 3 runs (66 to 146 atoms): 53 to 430 s each on 16 vCPUs (AMD EPYC, Intel Xeon).", "r²SCAN+rVV10 single point of a slab in our DFT code (146 atoms): 436 s on 60 vCPUs (Intel Xeon).", "r²SCAN+rVV10 single point of a slab in our DFT code, 2 runs (66 to 80 atoms): 108 to 332 s each on 16 vCPUs (Intel Xeon)."]}